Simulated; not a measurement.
{"material": "Fm-3m Ar(111) on R3m MoS₂(0001)", "family": "junctions of semiconductors and insulators", "design": {"substrate": "MoS2 R3m", "film": "Ar", "fit": 1}, "method": "One abrupt interface between two stoichiometric slabs in vacuum, at 0 K, with the film strained to the substrate. Indices are on the axes of each space group's standard setting. Each crystal was relaxed beforehand in r²SCAN+rVV10 in VASP. The learned potential PET-MAD ranked its faces and endings, and with D3 chose the arrangement, and but for magnetic metals and some other magnets set the film's thinning and inner displacements and each slab's far face, which DFT holds as they are. r²SCAN+rVV10 in our DFT code (PAW, 480 eV, dipole correction) relaxed up to 6 Å on each side of the interface, and the same atoms of each slab alone, for up to three pairs of endings. The values are those of the pair with the highest work of separation less the cost of its two cuts, which is the potential's less what the bare slabs gain in DFT. Band edges are those of the unstrained bulk crystals in HSE06, plus any spin–orbit shift from r²SCAN in VASP, lined up by the atoms' potentials in each slab's middle, and followed to the interface along any field there.", "check_against_measurements": {"summary": "The valence offsets were compared with published measurements on 103 pairs, whatever face was measured, and the conduction offsets on 40, many of them derived from measured gaps. They were 0.91 and 0.93 eV off (root mean square). Half of the valence offsets were within 0.38 eV, but 19 missed by over 1 eV, and the worst by 3.9 eV. Sorted afterwards, those with a face that is said to be made neutral by a partly filled plane, or with a warning of a field, did no better than predicting no change, and those with a gap of over 6 eV were about 1.2 eV off. The work and the dipole are unchecked. About a fifth of the library was added after this comparison: most of its magnets, ordered alloys and semimetals, every crystal of over 24 atoms, and those with Pr, Nd or a noble gas.", "properties": {"valence offset": {"bar": "missed, with a mean error in a change of 0.92 eV, against a bar of 0.35 and 1.76 for predicting no change", "least_change_taken_as_resolved": "0.95 eV"}, "conduction offset": {"bar": "missed, with a mean error in a change of 0.70 eV, against a bar of 0.35 and 1.42 for predicting no change", "least_change_taken_as_resolved": "0.95 eV"}}}, "known_limit": "Our DFT code often warns that a k-mesh, which is shifted off Γ, lacks the crystal's symmetry. For 107 bulk crystals with that warning, the HSE06 gaps were within 0.1 eV of VASP's. Its effect on the slabs is untested.", "warnings": ["Nothing tests how far the two crystals would react in time, or whether this interface could be grown. Other faces, endings or oxygen contents can give very different values."], "caution": "Some of these results are doubtful; see the notes after them.", "substrate": {"formula": "MoS2", "space_group": "R3m", "lattice_lengths_A": [3.178, 3.178, 18.608], "face": "(0001)", "cells_in_the_ending": 1, "outer_planes_before_relaxing": "S, Mo at 1.6 Å", "on_the_relaxed_bare_face": "each element's outermost atom lies at a depth of 0.0 Å for S and 1.6 Å for Mo", "hse06_gap_eV": 1.41, "r2scan_rvv10_gap_without_spin_orbit_coupling_eV": 1.02, "spin_orbit_coupling_included": true, "bare_ionisation_energy_eV": 5.74, "bare_electron_affinity_eV": 4.33}, "film": {"formula": "Ar", "space_group": "Fm-3m", "lattice_lengths_A": [5.176, 5.176, 5.176], "face": "(111)", "cells_in_the_ending": 1, "outer_planes_before_relaxing": "Ar, Ar at 3.0 Å", "note": "The lattice lengths are the unstrained crystal's, and the bare levels the strained film's.", "hse06_gap_eV": 10.41, "r2scan_rvv10_gap_without_spin_orbit_coupling_eV": 9.53, "spin_orbit_coupling_included": false, "bare_ionisation_energy_eV": 10.9, "bare_electron_affinity_eV": 0.49}, "fit": "3 cells of Ar(111) on 4 of MoS₂(0001), with [11-2] along [1-210], in 35.0 Å² and 69 atoms; the film is strained by +0.2% and +0.2% in the plane and +0.0% along its normal", "values": {"valence_offset_eV": -5.25, "conduction_offset_eV": 3.75, "work_of_separation_J_per_m2": 0.15, "shortest_distance_across_A": 3.68, "interface_dipole_eV": -0.09, "alignment": "straddling (type I), with the lower conduction edge in MoS₂ and the higher valence edge in MoS₂"}, "standard_errors": {}, "definitions": {"valence_offset_eV": "The film's valence edge less the substrate's.", "conduction_offset_eV": "The film's conduction edge less the substrate's.", "work_of_separation_J_per_m2": "The energy to part the interface into two relaxed slabs, with the film still strained.", "shortest_distance_across_A": "The shortest distance between an atom of the substrate and one of the film.", "interface_dipole_eV": "How far joining raises the film's levels against the substrate's, from where a common vacuum level puts them."}, "search": ["the learned potential PET-MAD, with D3's dispersion, relaxed 32 placings, and has a work of separation of 0.10 J/m² for this one", "MoS₂ ends, before relaxing and in one cell of its face, in S, Mo at 1.6 Å"], "other_endings": [], "bonding": "shortest distance across 3.68 Å (Ar–S, the film's atom first); contacts within 1.17 times their covalent radii and 0.7 Å of both atoms' shortest: none", "structure": {"cell_A": [[6.355, 0.0, 0.0], [-3.178, 5.504, 0.0], [0.0, 0.0, 57.6]], "symbols": "S Mo S S Mo S S Mo S S Mo S S Mo S S Mo S S Mo S S Mo S S Mo S S Mo S S Mo S S Mo S S Mo S S Mo S S Mo S S Mo S Ar Ar Ar Ar Ar Ar Ar Ar Ar Ar Ar Ar Ar Ar Ar Ar Ar Ar Ar Ar Ar", "substrate_atoms": 48, "positions_from_the_learned_potential_A": [[1.59, 0.93, 6.99], [1.59, 2.76, 8.55], [1.59, 0.93, 10.1], [-0.0, 0.0, 13.14], [-0.0, 1.83, 14.69], [0.0, 0.0, 16.24], [-0.0, 1.83, 19.34], [1.59, 0.92, 20.89], [0.0, 1.83, 22.45], [1.59, 0.9, 25.48], [1.59, 2.73, 27.04], [1.59, 0.9, 28.59], [-0.0, 3.68, 6.99], [3.18, 0.01, 8.55], [-0.0, 3.68, 10.1], [4.77, 2.75, 13.14], [-1.59, 4.59, 14.69], [-1.59, 2.75, 16.24], [-1.59, 4.59, 19.34], [-0.0, 3.67, 20.89], [-1.59, 4.59, 22.45], [0.0, 3.65, 25.48], [0.0, 5.49, 27.04], [0.0, 3.65, 28.59], [4.76, 0.93, 6.99], [-1.59, 2.76, 8.55], [4.76, 0.93, 10.1], [3.18, 0.0, 13.14], [3.18, 1.83, 14.69], [3.18, 0.0, 16.24], [3.18, 1.83, 19.34], [4.77, 0.92, 20.89], [3.18, 1.83, 22.45], [4.77, 0.9, 25.48], [4.77, 2.73, 27.04], [4.77, 0.9, 28.59], [3.18, 3.68, 6.99], [-0.0, 0.01, 8.55], [3.18, 3.68, 10.1], [1.59, 2.75, 13.14], [1.59, 4.59, 14.69], [1.59, 2.75, 16.24], [1.59, 4.59, 19.34], [3.18, 3.67, 20.89], [1.59, 4.59, 22.45], [3.18, 3.65, 25.48], [3.18, 5.49, 27.04], [3.18, 3.65, 28.59], [0.04, 3.51, 50.61], [4.27, 3.5, 47.52], [5.35, 1.7, 44.39], [0.06, 3.53, 41.4], [4.29, 3.53, 38.42], [0.05, 3.51, 35.37], [1.07, 5.39, 32.32], [3.22, 5.34, 50.61], [1.1, 5.33, 47.52], [2.17, 3.53, 44.39], [3.23, 5.37, 41.4], [1.12, 5.37, 38.42], [3.23, 5.34, 35.34], [1.07, 1.75, 32.33], [3.22, 1.67, 50.61], [1.1, 1.66, 47.52], [-1.0, 5.37, 44.39], [3.23, 1.7, 41.4], [1.12, 1.7, 38.42], [3.23, 1.69, 35.33], [4.29, 3.57, 32.32]], "relaxed_positions_A": [[1.59, 0.93, 6.99], [1.59, 2.76, 8.55], [1.59, 0.93, 10.1], [0.0, 0.0, 13.14], [0.0, 1.83, 14.69], [0.0, 0.0, 16.24], [0.0, 1.83, 19.34], [1.59, 0.92, 20.89], [0.0, 1.83, 22.45], [1.59, 0.91, 25.55], [1.59, 2.74, 27.11], [1.59, 0.91, 28.66], [-0.0, 3.68, 6.99], [3.18, 0.01, 8.55], [-0.0, 3.68, 10.1], [4.77, 2.75, 13.14], [-1.59, 4.59, 14.69], [-1.59, 2.75, 16.24], [-1.59, 4.59, 19.34], [0.0, 3.67, 20.89], [-1.59, 4.59, 22.45], [0.0, 3.66, 25.55], [0.0, 5.49, 27.11], [0.0, 3.66, 28.66], [4.76, 0.93, 6.99], [-1.59, 2.76, 8.55], [4.76, 0.93, 10.1], [3.18, 0.0, 13.14], [3.18, 1.83, 14.69], [3.18, 0.0, 16.24], [3.18, 1.83, 19.34], [4.77, 0.92, 20.89], [3.18, 1.83, 22.45], [4.77, 0.91, 25.55], [4.77, 2.74, 27.11], [4.77, 0.91, 28.66], [3.18, 3.68, 6.99], [-0.0, 0.01, 8.55], [3.18, 3.68, 10.1], [1.59, 2.75, 13.14], [1.59, 4.59, 14.69], [1.59, 2.75, 16.24], [1.59, 4.59, 19.34], [3.18, 3.67, 20.89], [1.59, 4.59, 22.45], [3.18, 3.66, 25.55], [3.18, 5.49, 27.1], [3.17, 3.66, 28.66], [0.03, 3.5, 50.48], [4.27, 3.49, 47.4], [5.35, 1.69, 44.27], [0.05, 3.53, 41.28], [4.29, 3.53, 38.29], [0.05, 3.53, 35.28], [1.06, 5.36, 32.15], [3.21, 5.34, 50.48], [1.09, 5.33, 47.4], [2.17, 3.53, 44.27], [3.23, 5.36, 41.28], [1.11, 5.36, 38.29], [3.22, 5.35, 35.26], [1.08, 1.74, 32.24], [3.21, 1.67, 50.48], [1.09, 1.66, 47.4], [-1.01, 5.36, 44.27], [3.23, 1.69, 41.28], [1.11, 1.69, 38.29], [3.23, 1.69, 35.27], [4.3, 3.54, 32.16]], "largest_force_eV_per_A": 0.037}, "notes_on_the_results": {"warnings": ["The joined cell has rearranged, moving an atom of Ar in Ar by 2.1 Å, and another search could end elsewhere.", "Alone, the slab of Ar has rearranged, moving an atom of Ar by 2.1 Å, much as in the joined cell. Its bare levels are that slab's, and the work is measured against it."]}, "run_times": ["structure search with the learned potential PET-MAD and D3 (69 atoms): 111 s on 16 vCPUs (AMD EPYC).", "r²SCAN+rVV10 potentials and edges of a bulk crystal in our DFT code, 2 runs (1 to 3 atoms): 9 s each on 16 vCPUs (AMD EPYC, Intel Xeon).", "HSE06 band edges of a bulk crystal in our DFT code, 2 runs (1 to 3 atoms): 5 to 17 s each on 16 vCPUs (AMD EPYC).", "r²SCAN+rVV10 relaxation of a slab in our DFT code, 3 runs (21 to 69 atoms): 20 to 123 s each on 16 vCPUs (AMD EPYC, Intel Xeon).", "r²SCAN+rVV10 single point of a slab in our DFT code, 3 runs (21 to 69 atoms): 19 to 82 s each on 16 vCPUs (AMD EPYC, Intel Xeon)."]}